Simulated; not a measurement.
{"material": "Fm-3m LuS(100) on I4₁/amd TaBO₄(110)", "family": "metals on semiconductors and insulators", "design": {"substrate": "TaBO4", "film": "LuS", "fit": 1}, "method": "One abrupt interface between two stoichiometric slabs in vacuum, at 0 K, with the film strained to the substrate. Indices are on the axes of each space group's standard setting. Each crystal was relaxed beforehand in r²SCAN+rVV10 in VASP. The learned potential PET-MAD ranked its faces and endings, and with D3 chose the arrangement, and but for magnetic metals and some other magnets set the film's thinning and inner displacements and each slab's far face, which DFT holds as they are. r²SCAN+rVV10 in our DFT code (PAW, 480 eV, dipole correction) relaxed up to 6 Å on each side of the interface, and the same atoms of each slab alone, for up to three pairs of endings. The values are those of the pair with the highest work of separation less the cost of its two cuts, which is the potential's less what the bare slabs gain in DFT. Band edges are those of the unstrained bulk crystals in HSE06, plus any spin–orbit shift from r²SCAN in VASP, lined up by the atoms' potentials in each slab's middle, and followed to the interface along any field there.", "check_against_measurements": {"summary": "The barriers were compared with published measurements on 249 pairs, whatever face was measured and with a pair's two barriers related by its measured gap, and were 0.45 eV off for electrons and 0.53 for holes (root mean square), with the largest misses on wide gaps. Their differences between two substrates under one metal beat predicting none, though for electrons only narrowly without the gaps of over 5 eV, but those between two metals on one substrate didn't: they were 0.44 eV off against 0.38, though 70% of those measured at 0.2 eV or more had the right sign. The works were compared with those of 62 pairs, mostly from liquid drops on ceramics or glass and then raised by 28% (the median by which the solid metals' calculated surface energies exceed their liquids' measured surface tensions), and were 0.76 J/m² too high on average, most of all on nitrides, SiC and diamond, and their differences were worse than predicting none (1.04 against 0.54 J/m²). The dipole is unchecked. Where two metals' barriers were calculated to differ by 0.65 eV or more, the measured difference was typically a third of that, so a ranking of metals is the calculation's, and may not hold in real contacts. The 25 electron barriers that were calculated at 0.6 eV or less, with 1.5 eV or more for holes, were 0.5 eV too low on average. About a fifth of the library was added after this comparison: most of its magnets, ordered alloys and semimetals, every crystal of over 24 atoms, and those with Pr, Nd or a noble gas. Eleven electron barriers with those metals, seven of them Cr's, were then 0.77 eV off, or 0.43 without Cr on BN, which was 2.2 eV too low. Three more were stopped unfinished.", "properties": {"electron barrier": {"bar": "missed, with an error in a change of substrate of 0.63 eV, against a bar of 0.40 and 1.31 for predicting no change", "least_change_taken_as_resolved": "0.65 eV"}, "hole barrier": {"bar": "missed, with an error in a change of substrate of 0.80 eV, against a bar of 0.40 and 1.71 for predicting no change", "least_change_taken_as_resolved": "0.8 eV"}}, "failed": {"a barrier's change between two metals on one substrate": "an error of 0.44 eV, against a bar of 0.40 and 0.38 for predicting no change", "work of separation": "an error in a change of 1.04 J/m², against a bar of 0.45 and 0.54 for predicting no change"}}, "known_limit": "Against measurements of liquid metals on crystals with a gap, this method's works of separation did worse than predicting no change. They are those of ideal, clean faces, and can be many times the measured ones, above all on diamond, SiC and nitrides. Where our DFT code holds a lanthanide's 4f shell in the core, it uses pslibrary's PAW files with an added f projector. That projector was set by agreement with VASP, so a repeat in VASP isn't wholly independent.", "warnings": ["The 4f electrons of Lu are held in the core, as for a trivalent atom, by pslibrary's PAW files with an added f projector that was set by agreement with VASP.", "Nothing tests how far the two crystals would react in time, or whether this interface could be grown. Other faces, endings or oxygen contents can give very different values."], "substrate": {"formula": "TaBO4", "space_group": "I4_1/amd", "lattice_lengths_A": [6.203, 6.203, 5.486], "face": "(110)", "cells_in_the_ending": 1, "outer_planes_before_relaxing": "O₂, TaB at 0.8 Å, O₂ at 1.6 Å, O₂ at 2.2 Å", "on_the_relaxed_bare_face": "each element's outermost atom lies at a depth of 0.0 Å for O, 0.7 Å for B and 1.3 Å for Ta", "hse06_gap_eV": 5.29, "r2scan_rvv10_gap_without_spin_orbit_coupling_eV": 4.11, "spin_orbit_coupling_included": true, "bare_ionisation_energy_eV": 9.35, "bare_electron_affinity_eV": 4.06}, "film": {"formula": "LuS", "space_group": "Fm-3m", "lattice_lengths_A": [5.339, 5.339, 5.339], "face": "(100)", "cells_in_the_ending": 1, "outer_planes_before_relaxing": "LuS, LuS at 2.7 Å", "on_the_relaxed_bare_face": "each element's outermost atom lies at a depth of 0.0 Å for S and 0.4 Å for Lu", "note": "The lattice lengths are the unstrained crystal's, and the bare levels the strained film's.", "bare_work_function_eV": 2.4}, "fit": "5 cells of LuS(100) on 3 of TaBO₄(110), with [001] along [001], in 72.2 Å² and 194 atoms; the film is strained by +2.8% and −1.4% in the plane and +0.1% along its normal", "values": {"electron_barrier_eV": 0.68, "hole_barrier_eV": 4.62, "work_of_separation_J_per_m2": 1.6, "shortest_distance_across_A": 2.09, "interface_dipole_eV": -2.33}, "standard_errors": {}, "definitions": {"electron_barrier_eV": "The substrate's conduction edge less the Fermi level.", "hole_barrier_eV": "The Fermi level less the substrate's valence edge.", "work_of_separation_J_per_m2": "The energy to part the interface into two relaxed slabs, with the film still strained.", "shortest_distance_across_A": "The shortest distance between an atom of the substrate and one of the film.", "interface_dipole_eV": "How far joining raises the film's levels against the substrate's, from where a common vacuum level puts them."}, "search": ["the learned potential PET-MAD, with D3's dispersion, relaxed 32 placings, and has a work of separation of 1.52 J/m² for this one", "TaBO₄ ends, before relaxing and in one cell of its face, in O₂, TaB at 0.8 Å, O₂ at 1.6 Å, O₂ at 2.2 Å", "LuS ends, before relaxing and in one cell of its face, in LuS, LuS at 2.7 Å"], "other_endings": [], "bonding": "shortest distance across 2.09 Å (Lu–O, the film's atom first); contacts within 1.17 times their covalent radii and 0.7 Å of both atoms' shortest: Lu–O 12.5 per nm² at 2.09–2.70 Å, Lu–B 1.4 per nm² at 2.76 Å, Lu–Ta 1.4 per nm² at 3.11 Å", "structure": {"cell_A": [[2.909, 4.652, 0.0], [-12.611, 4.652, 0.0], [0.0, 0.0, 44.8]], "symbols": "O O Ta B O O O O Ta B O O O O Ta B O O O O Ta B O O O O Ta B O O O O Ta B O O O O Ta B O O O O Ta B O O O O Ta B O O O O Ta B O O O O Ta B O O O O Ta B O O O O Ta B O O O O Ta B O O O O Ta B O O O O Ta B O O O O Ta B O O O O Ta B O O O O Ta B O O O O Ta B O O O O Ta B O O O O Ta B O O O O Ta B O O O O Ta B O O Lu S Lu S Lu S Lu S Lu S Lu S Lu S Lu S Lu S Lu S Lu S Lu S Lu S Lu S Lu S Lu S Lu S Lu S Lu S Lu S Lu S Lu S Lu S Lu S Lu S", "substrate_atoms": 144, "positions_from_the_learned_potential_A": [[-3.54, 5.69, 7.27], [-8.41, 8.25, 7.26], [-4.85, 4.65, 8.26], [-8.57, 6.98, 8.0], [-4.64, 6.7, 8.89], [-7.34, 7.26, 8.9], [-6.25, 5.03, 9.6], [-8.63, 4.28, 9.61], [-5.98, 6.98, 10.35], [-7.44, 4.65, 10.39], [-7.59, 5.88, 11.16], [-7.29, 3.43, 11.16], [-6.96, 8.08, 11.77], [-5.0, 5.88, 11.77], [-8.57, 6.98, 12.56], [-4.85, 4.65, 12.56], [-11.2, 4.25, 13.34], [-3.68, 5.05, 13.34], [-4.81, 7.38, 13.96], [-7.16, 6.58, 13.96], [-7.44, 4.65, 14.75], [-5.98, 6.98, 14.75], [-9.05, 3.56, 15.53], [-5.83, 5.75, 15.53], [-3.24, 5.75, 16.16], [-8.73, 8.21, 16.16], [-4.85, 4.65, 16.94], [-8.57, 6.98, 16.94], [-4.57, 6.58, 17.73], [-7.39, 7.38, 17.73], [-6.26, 5.05, 18.35], [-8.61, 4.25, 18.35], [-5.98, 6.98, 19.13], [-7.44, 4.65, 19.13], [-7.6, 5.87, 19.94], [-7.29, 3.43, 19.96], [-6.98, 8.06, 20.57], [-5.03, 5.89, 20.62], [-8.59, 6.95, 21.33], [-4.86, 4.65, 21.36], [-11.2, 4.24, 22.15], [-3.67, 5.05, 22.16], [-4.76, 7.27, 22.94], [-7.19, 6.51, 22.79], [-7.53, 4.58, 23.46], [-6.07, 6.93, 23.64], [-9.23, 3.55, 24.27], [-5.95, 5.68, 24.51], [-8.72, 5.69, 7.27], [-0.97, 3.6, 7.26], [-10.02, 4.65, 8.26], [-1.13, 2.32, 8.0], [-9.81, 6.7, 8.89], [0.1, 2.61, 8.9], [-11.42, 5.03, 9.6], [1.72, 4.28, 9.61], [1.46, 2.33, 10.35], [-0.0, 0.0, 10.39], [-0.15, 1.22, 11.16], [-9.55, 8.08, 11.16], [0.47, 3.43, 11.77], [-10.17, 5.88, 11.77], [-1.13, 2.33, 12.56], [-10.02, 4.65, 12.56], [-0.85, 4.25, 13.34], [-8.85, 5.05, 13.34], [-9.98, 7.38, 13.96], [0.28, 1.93, 13.96], [0.0, 0.0, 14.75], [1.45, 2.33, 14.75], [1.3, 3.56, 15.53], [-11.0, 5.75, 15.53], [-8.41, 5.75, 16.16], [-1.29, 3.56, 16.16], [-10.02, 4.65, 16.94], [-1.13, 2.33, 16.94], [-9.75, 6.58, 17.73], [0.04, 2.72, 17.73], [-11.44, 5.05, 18.35], [1.73, 4.25, 18.35], [1.45, 2.33, 19.13], [0.0, 0.0, 19.13], [-0.15, 1.22, 19.93], [-9.54, 8.07, 19.94], [0.5, 3.42, 20.53], [-10.2, 5.87, 20.56], [-1.12, 2.34, 21.3], [-10.05, 4.64, 21.32], [-0.78, 4.27, 22.11], [-8.91, 5.04, 22.13], [-9.96, 7.31, 22.8], [0.25, 1.95, 22.79], [-12.59, 4.66, 23.45], [1.44, 2.35, 23.57], [1.33, 3.58, 24.35], [-11.16, 5.81, 24.48], [-1.28, 1.04, 7.27], [-6.14, 3.6, 7.26], [0.32, 4.65, 8.26], [-3.4, 6.98, 8.0], [-2.37, 2.05, 8.89], [-5.07, 2.61, 8.9], [-1.08, 5.03, 9.6], [-3.46, 4.28, 9.61], [-3.72, 2.33, 10.35], [-2.27, 4.65, 10.39], [-2.41, 5.88, 11.16], [-2.11, 3.43, 11.16], [-4.7, 3.43, 11.77], [-2.74, 1.23, 11.77], [-3.4, 6.98, 12.56], [0.32, 4.65, 12.56], [-6.03, 4.25, 13.34], [1.5, 5.05, 13.34], [-2.54, 2.72, 13.96], [-4.89, 1.93, 13.96], [-2.26, 4.65, 14.75], [-3.72, 2.33, 14.75], [-3.88, 3.56, 15.53], [-0.65, 5.75, 15.53], [-0.98, 1.09, 16.16], [-6.46, 3.56, 16.16], [0.32, 4.65, 16.94], [-3.4, 6.98, 16.94], [-2.31, 1.93, 17.73], [-5.13, 2.72, 17.73], [-1.09, 5.05, 18.35], [-3.44, 4.25, 18.35], [-3.72, 2.33, 19.13], [-2.26, 4.65, 19.13], [-2.43, 5.88, 19.95], [-2.11, 3.44, 19.94], [-4.7, 3.44, 20.57], [-2.74, 1.24, 20.53], [-6.29, 2.33, 21.34], [0.34, 4.66, 21.31], [-5.99, 4.22, 22.19], [1.48, 5.06, 22.11], [-2.49, 2.74, 22.75], [-4.87, 2.02, 22.8], [-2.24, 4.69, 23.44], [-3.65, 2.34, 23.54], [-3.62, 3.55, 24.49], [-0.59, 5.79, 24.33], [-8.08, 8.58, 37.22], [-9.54, 6.25, 37.54], [-9.54, 6.26, 34.72], [-8.08, 8.58, 34.66], [-8.09, 8.58, 32.03], [-9.54, 6.25, 32.03], [-9.48, 6.33, 29.39], [-8.04, 8.67, 29.28], [-10.58, 4.18, 25.84], [-9.31, 6.53, 26.72], [-2.84, 2.06, 37.22], [-1.39, 4.39, 37.54], [-1.39, 4.39, 34.72], [-2.84, 2.07, 34.66], [-2.85, 2.07, 32.03], [-1.39, 4.39, 32.03], [-1.44, 4.32, 29.38], [-2.9, 1.99, 29.23], [-3.06, 1.96, 26.24], [-1.5, 4.21, 26.68], [0.84, 2.99, 37.22], [-0.61, 0.67, 37.54], [-0.61, 0.67, 34.72], [0.84, 3.0, 34.66], [0.84, 3.0, 32.03], [-0.61, 0.67, 32.03], [-0.6, 0.68, 29.37], [0.85, 3.01, 29.23], [0.93, 2.96, 26.33], [-0.64, 0.72, 26.66], [-7.31, 4.86, 37.22], [-5.85, 7.18, 37.54], [-5.85, 7.19, 34.72], [-7.31, 4.86, 34.66], [-7.31, 4.86, 32.03], [-5.85, 7.18, 32.03], [-5.83, 7.22, 29.45], [-7.28, 4.9, 29.32], [-7.16, 5.04, 26.48], [-5.7, 7.31, 26.91], [-3.62, 5.79, 37.22], [-5.07, 3.46, 37.54], [-5.08, 3.46, 34.72], [-3.62, 5.79, 34.66], [-3.62, 5.79, 32.03], [-5.08, 3.46, 32.03], [-5.12, 3.39, 29.41], [-3.66, 5.7, 29.31], [-4.01, 5.41, 25.8], [-5.3, 3.19, 26.78]], "relaxed_positions_A": [[-3.54, 5.69, 7.27], [-8.41, 8.25, 7.26], [-4.85, 4.65, 8.26], [-8.57, 6.98, 8.0], [-4.64, 6.7, 8.89], [-7.34, 7.26, 8.9], [-6.25, 5.03, 9.6], [-8.63, 4.28, 9.61], [-5.98, 6.98, 10.35], [-7.44, 4.65, 10.39], [-7.59, 5.88, 11.16], [-7.29, 3.43, 11.16], [-6.96, 8.08, 11.77], [-5.0, 5.88, 11.77], [-8.57, 6.98, 12.56], [-4.85, 4.65, 12.56], [-11.2, 4.25, 13.34], [-3.68, 5.05, 13.34], [-4.81, 7.38, 13.96], [-7.16, 6.58, 13.96], [-7.44, 4.65, 14.75], [-5.98, 6.98, 14.75], [-9.05, 3.56, 15.53], [-5.83, 5.75, 15.53], [-3.24, 5.75, 16.16], [-8.73, 8.21, 16.16], [-4.85, 4.65, 16.94], [-8.57, 6.98, 16.94], [-4.57, 6.58, 17.73], [-7.39, 7.38, 17.73], [-6.26, 5.05, 18.35], [-8.61, 4.25, 18.35], [-5.98, 6.98, 19.13], [-7.44, 4.65, 19.13], [-7.6, 5.87, 19.92], [-7.29, 3.43, 19.94], [-6.98, 8.06, 20.56], [-5.01, 5.89, 20.6], [-8.6, 6.95, 21.33], [-4.85, 4.65, 21.35], [-11.21, 4.23, 22.13], [-3.65, 5.06, 22.15], [-4.75, 7.28, 22.91], [-7.19, 6.49, 22.77], [-7.52, 4.58, 23.47], [-6.07, 6.93, 23.62], [-9.25, 3.54, 24.24], [-5.93, 5.68, 24.5], [-8.72, 5.69, 7.27], [-0.97, 3.6, 7.26], [-10.02, 4.65, 8.26], [-1.13, 2.32, 8.0], [-9.81, 6.7, 8.89], [0.1, 2.61, 8.9], [-11.42, 5.03, 9.6], [1.72, 4.28, 9.61], [1.46, 2.33, 10.35], [-0.0, 0.0, 10.39], [-0.15, 1.22, 11.16], [-9.55, 8.08, 11.16], [0.47, 3.43, 11.77], [-10.17, 5.88, 11.77], [-1.13, 2.33, 12.56], [-10.02, 4.65, 12.56], [-0.85, 4.25, 13.34], [-8.85, 5.05, 13.34], [-9.98, 7.38, 13.96], [0.28, 1.93, 13.96], [0.0, 0.0, 14.75], [1.45, 2.33, 14.75], [1.3, 3.56, 15.53], [-11.0, 5.75, 15.53], [-8.41, 5.75, 16.16], [-1.29, 3.56, 16.16], [-10.02, 4.65, 16.94], [-1.13, 2.33, 16.94], [-9.75, 6.58, 17.73], [0.04, 2.72, 17.73], [-11.44, 5.05, 18.35], [1.73, 4.25, 18.35], [1.45, 2.33, 19.13], [0.0, 0.0, 19.13], [-0.15, 1.22, 19.92], [-9.55, 8.07, 19.93], [0.49, 3.42, 20.52], [-10.2, 5.86, 20.54], [-1.12, 2.33, 21.31], [-10.05, 4.63, 21.32], [-0.8, 4.28, 22.07], [-8.92, 5.03, 22.12], [-9.95, 7.31, 22.79], [0.25, 1.96, 22.77], [-12.57, 4.66, 23.45], [1.44, 2.36, 23.57], [1.29, 3.58, 24.34], [-11.16, 5.8, 24.45], [-1.28, 1.04, 7.27], [-6.14, 3.6, 7.26], [0.32, 4.65, 8.26], [-3.4, 6.98, 8.0], [-2.37, 2.05, 8.89], [-5.07, 2.61, 8.9], [-1.08, 5.03, 9.6], [-3.46, 4.28, 9.61], [-3.72, 2.33, 10.35], [-2.27, 4.65, 10.39], [-2.41, 5.88, 11.16], [-2.11, 3.43, 11.16], [-4.7, 3.43, 11.77], [-2.74, 1.23, 11.77], [-3.4, 6.98, 12.56], [0.32, 4.65, 12.56], [-6.03, 4.25, 13.34], [1.5, 5.05, 13.34], [-2.54, 2.72, 13.96], [-4.89, 1.93, 13.96], [-2.26, 4.65, 14.75], [-3.72, 2.33, 14.75], [-3.88, 3.56, 15.53], [-0.65, 5.75, 15.53], [-0.98, 1.09, 16.16], [-6.46, 3.56, 16.16], [0.32, 4.65, 16.94], [-3.4, 6.98, 16.94], [-2.31, 1.93, 17.73], [-5.13, 2.72, 17.73], [-1.09, 5.05, 18.35], [-3.44, 4.25, 18.35], [-3.72, 2.33, 19.13], [-2.26, 4.65, 19.13], [-2.42, 5.89, 19.93], [-2.11, 3.43, 19.92], [-4.69, 3.44, 20.55], [-2.73, 1.24, 20.51], [-6.29, 2.34, 21.35], [0.34, 4.66, 21.29], [-5.97, 4.23, 22.18], [1.48, 5.05, 22.08], [-2.5, 2.74, 22.74], [-4.88, 2.02, 22.79], [-2.24, 4.68, 23.44], [-3.65, 2.32, 23.54], [-3.59, 3.55, 24.51], [-0.57, 5.78, 24.33], [-8.1, 8.59, 37.24], [-9.55, 6.27, 37.56], [-9.56, 6.27, 34.74], [-8.1, 8.6, 34.68], [-8.1, 8.59, 32.05], [-9.56, 6.27, 32.05], [-9.5, 6.33, 29.39], [-8.07, 8.67, 29.33], [-10.58, 4.18, 25.75], [-9.34, 6.49, 26.74], [-2.86, 2.08, 37.24], [-1.41, 4.41, 37.56], [-1.41, 4.41, 34.74], [-2.86, 2.08, 34.68], [-2.86, 2.08, 32.05], [-1.41, 4.41, 32.05], [-1.44, 4.34, 29.38], [-2.91, 2.03, 29.27], [-3.1, 2.0, 26.23], [-1.48, 4.26, 26.71], [0.82, 3.01, 37.24], [-0.63, 0.69, 37.56], [-0.63, 0.69, 34.74], [0.82, 3.01, 34.68], [0.82, 3.01, 32.05], [-0.63, 0.69, 32.05], [-0.62, 0.72, 29.36], [0.84, 3.03, 29.27], [0.97, 3.02, 26.33], [-0.67, 0.78, 26.66], [-7.32, 4.87, 37.24], [-5.87, 7.2, 37.56], [-5.87, 7.2, 34.74], [-7.33, 4.87, 34.68], [-7.33, 4.87, 32.05], [-5.87, 7.2, 32.05], [-5.84, 7.23, 29.46], [-7.3, 4.91, 29.35], [-7.16, 5.07, 26.52], [-5.74, 7.32, 26.93], [-3.64, 5.8, 37.24], [-5.09, 3.48, 37.56], [-5.09, 3.48, 34.74], [-3.64, 5.8, 34.68], [-3.64, 5.8, 32.05], [-5.1, 3.48, 32.05], [-5.14, 3.43, 29.41], [-3.67, 5.74, 29.36], [-4.08, 5.43, 25.7], [-5.31, 3.23, 26.78]], "largest_force_eV_per_A": 0.038}, "run_times": ["structure search with the learned potential PET-MAD and D3 (194 atoms): 614 s on 16 vCPUs (AMD EPYC).", "r²SCAN+rVV10 potentials and edges of a bulk crystal in our DFT code (12 atoms): 7 s on 16 vCPUs (AMD EPYC).", "HSE06 band edges of a bulk crystal in our DFT code (12 atoms): 8 s on 16 vCPUs (AMD EPYC).", "r²SCAN+rVV10 relaxation of a slab in our DFT code, 2 runs (50 to 194 atoms): 171 to 3,712 s each on 16 vCPUs (AMD EPYC).", "r²SCAN+rVV10 single point of a slab in our DFT code (194 atoms): 1,594 s on 60 vCPUs (Intel Xeon).", "r²SCAN+rVV10 relaxation of a slab in our DFT code (144 atoms): 177 s on 16 vCPUs (AMD EPYC).", "r²SCAN+rVV10 single point of a slab in our DFT code (144 atoms): 312 s on 16 vCPUs (Intel Xeon).", "r²SCAN+rVV10 single point of a slab in our DFT code (50 atoms): 133 s on 16 vCPUs (AMD EPYC)."]}